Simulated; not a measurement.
{"formula": "YBi2O4At", "space_group": "P4/mmm", "property": "band gap", "method": {"name": "HSE06, without phonons or spin–orbit coupling, but for the values that name the coupling", "program": "dft", "known_error": "In our tests on 56 compounds of Tl, Pb or Bi, HSE06 without spin–orbit coupling missed the measured gap by 0.5 eV on average, and was usually too wide."}, "notes": ["The change that spin–orbit coupling makes to the gap is from HSE06 made self-consistent with it.", "The gap with the coupling is the one to compare with measurement.", "In our tests on 16 gaps under 4 eV, HSE06 with the coupling was 0.2 eV narrower than measured on average, and it can be 1 eV narrower in an ionic crystal.", "The remaining notes are on the crystal's structure and ground state.", "Nearly all the compounds of At from which the hull is built are copies of like elements' compounds, so a missing competing phase is likelier than usual.", "Spin–orbit coupling, left out unless a result names it, is strong in At. In our r²SCAN tests it raised four astatides' formation energies by 0.2 eV per At atom, lowered KAtF₄'s by as much, and narrowed the astatides' gaps by up to 0.9 eV.", "The ground state's two gaps alone don't show whether spin–orbit coupling has inverted the bands."], "caution": "Some of these results are doubtful; see the notes after them.", "values": {"band_gap_eV": 1.23, "gap_type": "indirect", "valence_top_at": "X", "conduction_bottom_at": "Γ", "least_direct_gap_eV": 1.85, "least_direct_gap_at": "Γ", "band_gap_with_spin_orbit_eV": 0.63, "gap_type_with_spin_orbit": "direct, or nearly so", "least_direct_gap_with_spin_orbit_eV": 0.63}, "structure": {"cell": {"a": 3.924, "c": 9.844}, "sites": [["Y", "1a", 0, 0, 0], ["Bi", "2h", 0.5, 0.5, 0.2496], ["O", "4i", 0, 0.5, 0.1392], ["At", "1b", 0, 0, 0.5]], "relaxed_in": "r²SCAN", "starting_structure": "a guess, made by putting other elements into another crystal's structure, with its cell estimated from like compounds, by learned potentials and a fit to DFT's volumes"}, "ground_state": {"method": "r²SCAN", "program": "dft", "energy_above_hull_meV_per_atom": 0, "band_gap_eV": 0.91, "band_gap_with_spin_orbit_eV": 0.38, "magnetic_order": "none"}, "notes_on_the_results": {"notes": ["In so narrow a gap the coupling may have inverted the bands, which this calculation doesn't check."]}, "run_times": {"this_property": ["HSE06 single point with band energies (8 atoms, 147 k-points, bands at 4 k-points): 22 s on 16 vCPUs (Intel Xeon).", "HSE06+SOC single point with band energies (8 atoms, 147 k-points, bands at 1 k-point): 5.5 min on 16 vCPUs (Intel Xeon).", "Together these used 94 vCPU-minutes."]}}